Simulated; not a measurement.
{"film": "amorphous In–Ga–Zn oxide (In:Ga:Zn = 4:1:1)", "defect": "one H in an oxygen vacancy", "series": "Single H atoms in oxygen vacancies in amorphous In–Ga–Zn oxide (In:Ga:Zn = 4:1:1), from site to site", "method": "Plane-wave PAW DFT in our DFT code, at the one k-point (¼, ¼, ¼) and at the film's own fixed lattice. r²SCAN found the structures, with the middle of a smooth cutoff at 330 eV in the searches and then at 540 eV. HSE06, DD-PBE0 and HISS are single points at those structures, at 510 eV. DD-PBE0 has 1/ε∞ = 0.257 of exact exchange, by the film's calculated ε∞, and HISS is a double range-separated hybrid. An even number of electrons was relaxed without spin, and then tested for a lower magnetic state in r²SCAN, but in the hybrids only at saddles with a narrow gap. \"HSE06, relaxed\" is no single point, but has each structure converged again in HSE06. At each charge DFT relaxed starting structures about the site, and for a full shell that stayed there a learned potential proposed more. The lowest form at the site was taken, which needn't be the lowest in the cell. Where hops were searched, it then settled, step by step, into any lower minimum that it reaches with its electrons kept, either over less than 0.2 eV or, if that minimum is no hop away, by a way no higher than its lowest hop. Values are for the settled form unless they say otherwise. Only forms with the H on metal were searched, and a hydroxyl beside trapped electrons may lie lower. Further electrons count as the defect's if a metal within 4.2 Å of the H has a good share of them, so their trap may be a new bond beside it. Some starts at −1 moved metals or an O by 1 to 3 Å to make room for one, and how fast such a form arises is unknown. The learned potential followed up only the first round of those starts, and only where that gave a new or lower form. A hop moves an O or H by over 1.5 Å to another site, or changes what an H is bonded to. It keeps any trapped electrons at every minimum and saddle on its way, and in r²SCAN has a barrier back of at least 0.15 eV. Its barrier is r²SCAN's highest saddle over the start, with no zero-point energy or correction for images. Where it has several, those within 0.1 eV of that one were tested too, and some lower ones, as where its prefactor is large. Its rate adds the waiting time over any of them that lengthens the wait by a quarter or more in some method. An untested one may still be the slowest. A rate is along that one way, and counts no time in any minimum but the start. A hop's end may fall further. A single hop may be undone, so these aren't the activation energies of diffusion. Climbing-image nudged elastic bands (NEBs) ran towards the likeliest neighbouring minima. A saddle was sought at each hump, and any that converged was relaxed down both sides, until saddles, or NEBs with no hump, joined the two ends, or a few rounds had run. The lowest hops found are given, with each sort of end in turn. Rates are from harmonic transition-state theory with quantum modes and no thermal expansion, times Skodje and Truhlar's tunnelling factor for a parabolic barrier. A prefactor is one saddle's rate divided by exp(−barrier/kT), so it includes the zero-point energy, which the barrier leaves out. Every method's rate has r²SCAN's prefactor, in which any other mode within 15 cm⁻¹ of zero counts as 15. The modes are the whole cell's, at the lower cutoff. Structures and charges are r²SCAN's. In, Ga and Zn count as bonded to O within 2.65, 2.35 and 2.5 Å, and to H within 2.45, 2.2 and 2.25. A bond to O is broken or made if it passes that by 0.15 Å on both sides. Coordinates are in Å from the O, the vacant site, the H or the middle of two H.", "film's_making": "The film is modelled by 7 cubic, periodic and stoichiometric cells of 174 atoms, with no surface and no hydrogen of their own. A learned potential cooled each from a melt, at 10 K/ps from 1,900 to 700 K, at no pressure. 1 more of this film's cells was dropped for beginning to crystallise. r²SCAN relaxed the cells to zero pressure, though a cube keeps a shear stress of about 1 GPa, and aged them: it put a vacancy (neutral, and +2) or a proton at each O, or a hydride beside each metal atom, relaxed, undid that and relaxed again, and kept any form that was over 0.04 eV lower with no O–O or metal–metal bond. A wider search can still find lower ones. A sputtered or ALD film isn't made so, and its structure may differ.", "known_errors": "At 34 sites r²SCAN's search was repeated with twice the effort and another seed. Of their 50 lowest barriers, 37 stayed within 0.05 eV. The rest moved by a median of 24%, and three several-fold, mostly as the defect began in another form. At the full cutoff and with opposite finite differences, 12 hops' r²SCAN prefactors moved by 0.08 of a decade (root mean square; 20%), but the harmonic approximation itself wasn't tested. Converged again in cells eight times as large, in r²SCAN at the lower cutoff, 61 barriers moved by 0.10 eV (root mean square; 12% of their mean), and most where the defect rearranges the film widely. Nine more had saddles whose filled level lay over r²SCAN's conduction edge or within 0.3 eV of it, and at least four of those ionised. Even with their electrons kept at the defect, the nine fell by 25% on average (17% in HSE06 at those structures), and two by over 75%. At the same structures, 31 r²SCAN barriers differed in VASP by 0.05 eV (root mean square; 6%). Against the RPA at the same structures, 36 barriers of defects with H were on average 12% lower in r²SCAN, and 7 to 8% in HSE06 and DD-PBE0, while HISS's scattered by 12%. For 24 of bare vacancies, the root mean square difference was 5% in HSE06 and DD-PBE0, 10% in r²SCAN and 14% in HISS.", "lab_check": "We found no measured barrier or rate that is known to be this defect's, so these values are unchecked. Models of films' anneals and transistors' drift that were built on like calculations have missed their tests against measurements.", "cell": {"atoms": "In48 Ga12 Zn12 O102", "side_Å": 13.05, "film's_density_g/cm³": 6.37}, "site": "cell 4, site 168 (In2GaZn), an O that was chosen at random, apart from its cell's others", "charges": [{"charge": "+1", "start": {"vacant_O_site_in_the_perfect_film": {"its_metals_(and_how_many_O_each_has)": "Ga at 1.98 Å (6 O), Zn at 2.05 Å (5 O), In at 2.11 Å (5 O), In at 2.21 Å (6 O)", "Bader_charge_e": -1.3, "electron's_potential_energy_over_the_mean_at_O_eV": -0.36}, "hydrogen_is": "H on metal", "hydrogen": [{"nearest_O_Å": 2.524, "its_metals": "In at 1.80 Å (4 O), In at 2.36 Å (5 O)", "Bader_charge_e": -0.45}]}, "search": "36 relaxations at neighbouring places, 31 NEBs and 35 saddles", "ionising": "It can give electrons to the conduction band, as it becomes a hydroxyl. In r²SCAN the lowest such way found has its top 1.07 eV over the start. That is only an upper bound, and has no rate, since the band lies well over its true edge at this k-point.", "hops": [{"hop": "H moves among the metals", "saddles_on_the_way": 2, "H_moves_Å": [3.13], "film's_change": {"furthest_move": "O by 1.55 Å", "move_over_0.5_Å": "6 O, 1 Zn and 1 In", "bonds_broken": "2 In–O, 1 Ga–O and 3 Zn–O", "bonds_made": "4 In–O and 3 Zn–O"}, "saddle": {"its_unstable_mode_moves_most": "H", "hydrogen": [{"nearest_O_Å": 1.997, "its_metals": "In at 1.74 Å (4 O), Zn at 2.01 Å (4 O), In at 2.14 Å (4 O)", "Bader_charge_e": -0.41}], "atoms_within_3.5_Å_of_the_moving_H_xyz": "H 0.00 0.00 0.00; In -1.35 0.99 0.49; O 1.54 -1.18 -0.48; Zn 1.18 -0.30 1.60; In 1.33 0.67 -1.54; O -0.18 2.11 -1.14; O -1.14 -2.08 0.69; Ga 0.15 -2.43 -0.55; O -0.42 0.53 2.49; O -2.75 0.49 -1.01; O 2.83 0.61 1.33; O -0.28 -2.32 -2.34; O 1.10 -2.08 2.37; Zn -2.34 -1.15 -2.24", "imaginary_wavenumber_cm⁻¹": 185}, "end": {"hydrogen_is": "H on metal", "hydrogen": [{"nearest_O_Å": 2.372, "its_metals": "Zn at 1.64 Å (3 O), In at 1.91 Å (5 O)", "Bader_charge_e": -0.43}]}, "end_over_the_start_eV": {"r²SCAN": 0.49, "HSE06": 0.51, "DD-PBE0": 0.51, "HISS": 0.55, "HSE06, relaxed": 0.46}, "barrier_eV": {"r²SCAN": 0.77, "HSE06": 0.71, "DD-PBE0": 0.71, "HISS": 0.72, "HSE06, relaxed": 0.69}, "barrier's_range_across_methods": {"eV": 0.08, "percent_of_their_mean": 11}, "zero-point_change_eV": 0.01, "rates": {"100 °C": {"prefactor_THz": 46.0, "log10_of_the_rate_per_second": {"r²SCAN": 3.3, "HSE06": 4.0, "DD-PBE0": 4.0, "HISS": 4.0, "HSE06, relaxed": 4.4}, "range_in_decades": 1.1, "H's_rate_over_D's": 0.9}, "250 °C": {"prefactor_THz": 60.0, "log10_of_the_rate_per_second": {"r²SCAN": 6.4, "HSE06": 6.9, "DD-PBE0": 6.9, "HISS": 6.9, "HSE06, relaxed": 7.2}, "range_in_decades": 0.8, "H's_rate_over_D's": 1.0}, "400 °C": {"prefactor_THz": 68.0, "log10_of_the_rate_per_second": {"r²SCAN": 8.1, "HSE06": 8.5, "DD-PBE0": 8.5, "HISS": 8.5, "HSE06, relaxed": 8.7}, "range_in_decades": 0.6, "H's_rate_over_D's": 1.0}}}, {"hop": "from H on metal to a hydroxyl", "saddles_on_the_way": 1, "H_moves_Å": [0.99], "film's_change": {"furthest_move": "O by 0.94 Å", "move_over_0.5_Å": "3 O and 1 Zn", "bonds_broken": "3 In–O, 1 Ga–O and 1 Zn–O", "bonds_made": "2 In–O and 1 Zn–O"}, "saddle": {"its_unstable_mode_moves_most": "H", "hydrogen": [{"nearest_O_Å": 1.348, "next_O_Å": 2.74, "between_those_O_Å": 3.43, "nearest_O's_metals": "Ga at 1.82 Å (4 O), In at 2.05 Å (5 O)", "its_metals": "In at 1.88 Å (4 O), In at 2.40 Å (5 O)", "Bader_charge_e": 0.05}], "atoms_within_3.5_Å_of_the_moving_H_xyz": "H 0.00 0.00 0.00; O 0.26 -1.29 0.27; In -0.27 1.86 -0.03; Ga 1.47 -1.45 -1.07; In -1.75 -1.64 0.11; O 1.03 1.56 2.00; O 2.62 0.05 -0.91; Zn 2.56 0.82 1.07; O -1.83 -0.72 2.16; In 0.70 -0.52 2.84; Zn -0.92 -0.27 -3.05; O -1.46 -1.96 -2.26; O 2.56 -0.96 1.90; O 1.14 -1.43 -2.85; O -1.77 2.52 -1.43; O -3.34 -0.63 -0.70", "imaginary_wavenumber_cm⁻¹": 997}, "end": {"hydrogen_is": "a hydroxyl", "hydrogen": [{"nearest_O_Å": 1.007, "next_O_Å": 2.73, "between_those_O_Å": 2.9, "nearest_O's_metals": "Ga at 1.85 Å (4 O), In at 2.10 Å (5 O)", "Bader_charge_e": 0.46}], "trapped_electrons": {"of_the_highest_filled_level": "In with 4 O has 15% (and gains 0.61 e)"}}, "end_over_the_start_eV": {"r²SCAN": 0.51, "HSE06": 0.53, "DD-PBE0": 0.59, "HISS": 0.81}, "barrier_eV": {"r²SCAN": 0.87, "HSE06": 0.86, "DD-PBE0": 0.88, "HISS": 1.02, "HSE06, relaxed": 0.85}, "barrier's_range_across_methods": {"eV": 0.18, "percent_of_their_mean": 20}, "zero-point_change_eV": -0.05, "rates": {"100 °C": {"prefactor_THz": 86.0, "log10_of_the_rate_per_second": {"r²SCAN": 2.2, "HSE06": 2.3, "DD-PBE0": 2.0, "HISS": 0.1, "HSE06, relaxed": 2.5}, "range_in_decades": 2.4, "H's_rate_over_D's": 2.3}, "250 °C": {"prefactor_THz": 48.0, "log10_of_the_rate_per_second": {"r²SCAN": 5.3, "HSE06": 5.4, "DD-PBE0": 5.2, "HISS": 3.8, "HSE06, relaxed": 5.5}, "range_in_decades": 1.7, "H's_rate_over_D's": 1.8}, "400 °C": {"prefactor_THz": 37.0, "log10_of_the_rate_per_second": {"r²SCAN": 7.1, "HSE06": 7.1, "DD-PBE0": 7.0, "HISS": 5.9, "HSE06, relaxed": 7.2}, "range_in_decades": 1.3, "H's_rate_over_D's": 1.6}}, "notes": ["At the end, in r²SCAN, the highest filled level lies over the conduction edge or within 0.3 eV of it, so in a larger cell the band may take its electrons.", "At the end, relaxing in HSE06 led to another structure, with a move of 0.9 Å, so that has no value."]}, {"hop": "from H on metal to a hydroxyl", "saddles_on_the_way": 2, "H_moves_Å": [3.28], "film's_change": {"furthest_move": "O by 0.95 Å", "move_over_0.5_Å": "3 O and 2 Zn", "bonds_broken": "4 In–O, 1 Ga–O and 1 Zn–O", "bonds_made": "2 In–O and 2 Zn–O"}, "saddle": {"its_unstable_mode_moves_most": "H", "hydrogen": [{"nearest_O_Å": 1.645, "its_metals": "In at 1.73 Å (3 O), Zn at 2.12 Å (4 O)", "Bader_charge_e": -0.11}], "atoms_within_3.5_Å_of_the_moving_H_xyz": "H 0.00 0.00 0.00; O 0.78 0.11 1.45; In -0.72 0.81 -1.34; Zn 2.03 -0.59 0.05; In 0.06 -2.16 1.56; Zn 0.77 2.17 1.41; O -0.31 -2.59 -0.88; O -1.44 2.56 -0.38; O 2.06 -1.31 -2.07; O 2.05 -2.43 0.70; O -1.05 2.21 2.22; O 0.66 1.71 -2.77; O -2.32 -2.15 1.00; Ga -2.62 1.92 1.10", "imaginary_wavenumber_cm⁻¹": 516}, "end": {"hydrogen_is": "a hydroxyl", "hydrogen": [{"nearest_O_Å": 0.971, "next_O_Å": 2.56, "between_those_O_Å": 2.77, "nearest_O's_metals": "Zn at 2.16 Å (4 O), Zn at 2.18 Å (4 O), In at 2.50 Å (7 O)", "Bader_charge_e": 0.49}], "trapped_electrons": {"of_the_highest_filled_level": "In with 3 O has 28% (and gains 0.93 e), Zn with 4 O has 7% (and gains 0.08 e)", "closest_of_those_metals": "In–Zn at 2.95 Å, against 3.17 in the perfect film"}}, "end_over_the_start_eV": {"r²SCAN": 0.12, "HSE06": 0.01, "DD-PBE0": 0.02, "HISS": 0.06, "HSE06, relaxed": 0.0}, "barrier_eV": {"r²SCAN": 1.18, "HSE06": 1.22, "DD-PBE0": 1.22, "HISS": 1.26, "HSE06, relaxed": 1.2}, "barrier's_range_across_methods": {"eV": 0.08, "percent_of_their_mean": 6}, "zero-point_change_eV": -0.05, "rates": {"100 °C": {"prefactor_THz": 460.0, "log10_of_the_rate_per_second": {"r²SCAN": -1.3, "HSE06": -1.8, "DD-PBE0": -1.8, "HISS": -2.4, "HSE06, relaxed": -1.6}, "range_in_decades": 1.1, "H's_rate_over_D's": 1.5}, "250 °C": {"prefactor_THz": 390.0, "log10_of_the_rate_per_second": {"r²SCAN": 3.2, "HSE06": 2.9, "DD-PBE0": 2.8, "HISS": 2.4, "HSE06, relaxed": 3.0}, "range_in_decades": 0.7, "H's_rate_over_D's": 1.4}, "400 °C": {"prefactor_THz": 360.0, "log10_of_the_rate_per_second": {"r²SCAN": 5.7, "HSE06": 5.4, "DD-PBE0": 5.4, "HISS": 5.1, "HSE06, relaxed": 5.5}, "range_in_decades": 0.6, "H's_rate_over_D's": 1.3}}}]}], "note_on_the_runs": "A run of rough relaxations has up to four, with the time of all and the steps of the longest.", "run_times": ["rough r²SCAN relaxations of a search, in our DFT code, 9 runs (174 atoms): 358 to 513 s each on 8 vCPUs (AMD EPYC).", "rough r²SCAN bands, with their saddles and descents, in our DFT code, 31 runs (174 atoms): 158 to 3,020 s each on 8 vCPUs (AMD EPYC, Intel Xeon).", "r²SCAN saddle search and single point, in our DFT code, 4 runs (174 atoms): 284 to 354 s each on 8 vCPUs (AMD EPYC).", "single points in HSE06, DD-PBE0, HISS, with the search for lower states, in our DFT code, 6 runs (174 atoms): 40 to 105 s each on one H200.", "HSE06 saddle search and single point, in our DFT code, 3 runs (174 atoms): 29 to 36 s each on one H200.", "r²SCAN relaxation and single point, in our DFT code, 3 runs (174 atoms): 229 to 584 s each on 8 vCPUs (AMD EPYC).", "HSE06 relaxation and single point, in our DFT code, 3 runs (174 atoms): 24 to 31 s each on one H200.", "the whole cell's rough r²SCAN force constants, by finite differences, in our DFT code, 4 runs (174 atoms): 187 to 222 s each on one H200."]}